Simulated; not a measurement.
{"property": "how strain changes a point defect's energies", "host": "rutile SnO2", "formula": "SnO2", "defect": "S on a site of O", "symbol": "S_O", "method": "Plane-wave PAW DFT, in a supercell of 120 sites with one k-point away from Γ, Gaussian smearing of 0.01 eV and no symmetry, at 0 K and without vibrations, dispersion or spin–orbit coupling. Each charge starts from its own lowest site, structure and spin, which a search of many sites, rebonded shapes and random moves had found in r²SCAN and HSE06, without strain. HSE06 relaxed the atoms to 0.005 eV/Å without strain, and to 0.01 at each strain of the series. DD-r²SCAN and r²SCAN each moved the atoms again, without strain. Each method has its own lattice and elastic constants, and its cutoff's middle is 510 eV in HSE06, 570 eV in DD-r²SCAN and 570 eV in r²SCAN. DD-r²SCAN is a dielectric-dependent global hybrid on r²SCAN, whose 24.3% of exact exchange is the inverse of r²SCAN's optical permittivity. G₀W₀ gives only the slope of the host's gap, on r²SCAN's orbitals and lattice and among 4×4×4 k-points, and warned that its gap or screening isn't converged. Each relaxed cell was searched for lower electronic states. A strained one starts from the unstrained structure and magnetic order, so another form may come lower under strain. Dipoles come from the stress less the perfect supercell's, averaged over the defect's own symmetry.", "known_error": "Against measurements, and as a share of their mean size, HSE06 missed the volumes of 12 dopants in Si, Ge, GaAs and diamond by 20% on average, the pressure shifts of 16 levels in Si, Ge, GaAs and InP by 19%, and the traceless dipoles of 6 defects in Si and diamond by 26%, with every clear sign right. Most of those levels' shifts are largely the band's own. No other host was checked, and so no oxide or nitride.", "definitions": "Strain and stress are positive in tension. The conventional cell's a lies along x and its b in the plane of x and y, and tensors are listed as xx, yy, zz, yz, xz and xy. The elastic dipole is minus the formation energy's slope in the strain, with the atoms' chemical potentials fixed. The relaxation volume is that energy's slope in the pressure, where 1 Å³ is 6.24 meV/GPa. It's the crystal's change of volume at a fixed number of sites. An atom's listed neighbours are only its nearest, and may leave out bonds that are over about a tenth longer. Under biaxial strain the crystal is a film on the named plane with a free face, and under uniaxial stress a bar along the named direction with free sides, both by linear elasticity. Slopes are for the printed orientation under each equivalent plane or direction. The series takes at each sign the one that lowers the energy most, as if the defect could turn. The values hold only for the printed form and its copies under the host's symmetry. Any form on an unlike site or along an unlike bond wasn't strained, though it can lie close in energy and have slopes of the other sign.", "notes": ["By the search it can also take the charge +4 and +6, at which it wasn't strained."], "host_crystal": {"space_group": "P4_2/mnm", "a_b_c_Å": {"HSE06": [4.755, 4.755, 3.188], "DD-r²SCAN": [4.721, 4.721, 3.172], "r²SCAN": [4.76, 4.76, 3.201]}, "volume_per_atom_Å3": {"HSE06": 12.01, "DD-r²SCAN": 11.78, "r²SCAN": 12.08}, "bulk_modulus_GPa": {"HSE06": 206, "DD-r²SCAN": 227, "r²SCAN": 203}, "elastic_constants_in_HSE06_GPa": {"C11": 259, "C12": 173, "C13": 155, "C33": 454, "C44": 101, "C66": 206}, "band_gap_eV": {"HSE06": 2.94, "DD-r²SCAN": 4.32, "r²SCAN": 1.78}, "gap_under_pressure_meV_per_GPa": {"HSE06": 55.0, "DD-r²SCAN": 53.7, "r²SCAN": 53.5, "G₀W₀": 69.0}}, "states": [{"charge": 0, "net_spin_μB": 0, "structure_in_HSE06": {"point_group_within_0.1_Å": "m", "in_words": "One S has 3 Sn at 2.31 to 2.33 Å, and lies 0.42 Å from a site of O, which in the perfect crystal has 3 neighbours at a mean 2.06 Å.", "nearest_atoms_Å": ["S 0.00 0.00 0.00", "Sn -1.92 -1.28 0.00", "Sn 0.81 1.40 -1.69", "Sn 0.81 1.40 1.69"]}, "Bader_charges_and_volumes_in_HSE06": "S -0.93 e and 20.2 Å³; the perfect host's O -1.32 e and 13.1 Å³; the perfect host's Sn +2.64 e and 9.8 Å³", "elastic_dipole_eV": {"HSE06": [17.9, 15.0, 18.0, 0.0, 0.0, 11.2], "DD-r²SCAN": [19.2, 16.3, 19.3, 0.0, 0.0, 12.4], "r²SCAN": [17.9, 14.8, 17.7, 0.0, 0.0, 11.3]}, "relaxation_volume_Å3": {"HSE06": 13.0, "DD-r²SCAN": 12.7, "r²SCAN": 13.1}, "slopes_of_the_formation_energy": {"meV_per_%_of_biaxial_strain": {"(0 0 1)": {"HSE06": -205, "DD-r²SCAN": -221, "r²SCAN": -204}}, "meV_per_%_of_strain_under_uniaxial_stress": {"[1 0 0]": {"HSE06": -66, "DD-r²SCAN": -67, "r²SCAN": -66}, "[0 1 0]": {"HSE06": -20, "DD-r²SCAN": -21, "r²SCAN": -16}}}}], "agreement_of_the_methods": "Each of the defect's volumes and slopes has 3 methods. Of the 4 that aren't close to zero, they agree on every sign, and their range is a median 5% of the largest size.", "series_in_HSE06": {"hydrostatic_pressure": {"volume_change_%": [-1.5, 0.0, 1.5], "pressure_GPa": [3.22, 0.0, -2.96], "band_gap_eV": [3.117, 2.944, 2.778], "charge_0": {"change_in_formation_energy_meV": [253, 0, -247], "mean_distance_from_S_to_its_3_nearest_Sn_Å": [2.32, 2.328, 2.336]}}, "biaxial_strain_on_(0 0 1)": {"strain_%": [-2.0, -1.0, 0.0, 1.0, 2.0], "stress_GPa": [-6.99, -3.38, 0.0, 3.14, 6.02], "volume_change_per_unit_strain": 1.32, "band_gap_eV": [3.184, 3.058, 2.944, 2.844, 2.76], "charge_0": {"change_in_formation_energy_meV": [421, 208, 0, -202, -397], "mean_distance_from_S_to_its_3_nearest_Sn_Å": [2.315, 2.321, 2.328, 2.335, 2.344]}}, "uniaxial_stress_along_[1 0 0]_unless_another_is_named": {"strain_%": [-1.0, 0.0, 1.0], "stress_GPa": [-1.34, 0.0, 1.36], "volume_change_per_unit_strain": 0.27, "band_gap_eV": [2.968, 2.944, 2.923], "charge_0": {"direction": ["[0 1 0]", null, "[1 0 0]"], "change_in_formation_energy_meV": [20, 0, -66], "mean_distance_from_S_to_its_3_nearest_Sn_Å": [2.328, 2.328, 2.331]}}}, "run_times": ["HSE06 relaxation and search for lower states of the perfect supercell, in the DFT code (120 atoms): 27 s on one H200.", "HSE06 relaxation and search for lower states, in the DFT code (120 atoms): 36 s on one H100.", "HSE06 relaxations and searches for lower states under strain of the perfect supercell, in the DFT code, 3 runs (120 atoms): 38 to 43 s each on one H200.", "HSE06 relaxations and searches for lower states under strain of the perfect supercell, in the DFT code (120 atoms): 67 s on one H100.", "HSE06 relaxations and searches for lower states under strain, in the DFT code (120 atoms): 141 s on one H100.", "DD-r²SCAN relaxation and search for lower states of the perfect supercell, in the DFT code (120 atoms): 31 s on one H200.", "DD-r²SCAN relaxation and search for lower states, in the DFT code (120 atoms): 31 s on one H100.", "r²SCAN relaxation and search for lower states of the perfect supercell, in the DFT code (120 atoms): 69 s on 8 vCPUs (AMD EPYC).", "r²SCAN relaxation and search for lower states, in the DFT code (120 atoms): 106 s on 8 vCPUs (AMD EPYC 9755)."]}